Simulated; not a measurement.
{"material": "Fm-3m TiC(100) on R3c ZnSnO₃(11-20)", "family": "metals on semiconductors and insulators", "design": {"substrate": "ZnSnO3", "film": "TiC", "fit": 1}, "method": "One abrupt interface between two stoichiometric slabs in vacuum, at 0 K, with the film strained to the substrate. Indices are on the axes of each space group's standard setting. Each crystal was relaxed beforehand in r²SCAN+rVV10 in VASP. The learned potential PET-MAD ranked its faces and endings, and with D3 chose the arrangement, and but for magnetic metals and some other magnets set the film's thinning and inner displacements and each slab's far face, which DFT holds as they are. r²SCAN+rVV10 in our DFT code (PAW, 480 eV, dipole correction) relaxed up to 6 Å on each side of the interface, and the same atoms of each slab alone, for up to three pairs of endings. The values are those of the pair with the highest work of separation less the cost of its two cuts, which is the potential's less what the bare slabs gain in DFT. Band edges are those of the unstrained bulk crystals in HSE06, plus any spin–orbit shift from r²SCAN in VASP, lined up by the atoms' potentials in each slab's middle, and followed to the interface along any field there.", "check_against_measurements": {"summary": "The barriers were compared with published measurements on 249 pairs, whatever face was measured and with a pair's two barriers related by its measured gap, and were 0.45 eV off for electrons and 0.53 for holes (root mean square), with the largest misses on wide gaps. Their differences between two substrates under one metal beat predicting none, though for electrons only narrowly without the gaps of over 5 eV, but those between two metals on one substrate didn't: they were 0.44 eV off against 0.38, though 70% of those measured at 0.2 eV or more had the right sign. The works were compared with those of 62 pairs, mostly from liquid drops on ceramics or glass and then raised by 28% (the median by which the solid metals' calculated surface energies exceed their liquids' measured surface tensions), and were 0.76 J/m² too high on average, most of all on nitrides, SiC and diamond, and their differences were worse than predicting none (1.04 against 0.54 J/m²). The dipole is unchecked. Where two metals' barriers were calculated to differ by 0.65 eV or more, the measured difference was typically a third of that, so a ranking of metals is the calculation's, and may not hold in real contacts. The 25 electron barriers that were calculated at 0.6 eV or less, with 1.5 eV or more for holes, were 0.5 eV too low on average. About a fifth of the library was added after this comparison: most of its magnets, ordered alloys and semimetals, every crystal of over 24 atoms, and those with Pr, Nd or a noble gas. Eleven electron barriers with those metals, seven of them Cr's, were then 0.77 eV off, or 0.43 without Cr on BN, which was 2.2 eV too low. Three more were stopped unfinished.", "properties": {"electron barrier": {"bar": "missed, with an error in a change of substrate of 0.63 eV, against a bar of 0.40 and 1.31 for predicting no change", "least_change_taken_as_resolved": "0.65 eV"}, "hole barrier": {"bar": "missed, with an error in a change of substrate of 0.80 eV, against a bar of 0.40 and 1.71 for predicting no change", "least_change_taken_as_resolved": "0.8 eV"}}, "failed": {"a barrier's change between two metals on one substrate": "an error of 0.44 eV, against a bar of 0.40 and 0.38 for predicting no change", "work of separation": "an error in a change of 1.04 J/m², against a bar of 0.45 and 0.54 for predicting no change"}}, "warnings": ["Nothing tests how far the two crystals would react in time, or whether this interface could be grown. Other faces, endings or oxygen contents can give very different values."], "caution": "Some of these results are doubtful; see the notes after them.", "substrate": {"formula": "ZnSnO3", "space_group": "R3c", "lattice_lengths_A": [5.268, 5.268, 13.991], "face": "(11-20)", "cells_in_the_ending": 1, "outer_planes_before_relaxing": "O₃, Zn₂Sn₂ at 1.0 Å, O₃ at 1.9 Å, O₃ at 2.8 Å", "on_the_relaxed_bare_face": "each element's outermost atom lies at a depth of 0.0 Å for O, 0.9 Å for Zn and 1.1 Å for Sn", "hse06_gap_eV": 3.15, "r2scan_rvv10_gap_without_spin_orbit_coupling_eV": 1.97, "spin_orbit_coupling_included": true, "bare_ionisation_energy_eV": 8.79, "bare_electron_affinity_eV": 5.64}, "film": {"formula": "TiC", "space_group": "Fm-3m", "lattice_lengths_A": [4.326, 4.326, 4.326], "face": "(100)", "cells_in_the_ending": 1, "outer_planes_before_relaxing": "TiC, TiC at 2.2 Å", "on_the_relaxed_bare_face": "each element's outermost atom lies at a depth of 0.0 Å for C and 0.1 Å for Ti", "note": "The lattice lengths are the unstrained crystal's, and the bare levels the strained film's.", "bare_work_function_eV": 4.6}, "fit": "9 cells of TiC(100) on 2 of ZnSnO₃(11-20), with [011] along [1-100], in 85.1 Å² and 248 atoms; the film is strained by +1.6% and −0.6% in the plane and −0.1% along its normal", "values": {"electron_barrier_eV": 0.3, "hole_barrier_eV": 2.85, "work_of_separation_J_per_m2": 1.84, "shortest_distance_across_A": 1.94, "interface_dipole_eV": -1.34}, "standard_errors": {"electron_barrier_eV": 0.2, "hole_barrier_eV": 0.2, "interface_dipole_eV": 0.2}, "definitions": {"electron_barrier_eV": "The substrate's conduction edge less the Fermi level.", "hole_barrier_eV": "The Fermi level less the substrate's valence edge.", "work_of_separation_J_per_m2": "The energy to part the interface into two relaxed slabs, with the film still strained.", "shortest_distance_across_A": "The shortest distance between an atom of the substrate and one of the film.", "interface_dipole_eV": "How far joining raises the film's levels against the substrate's, from where a common vacuum level puts them.", "standard_errors": "Rough allowances for tied endings, a field in a slab, charge in r²SCAN's bands or a semimetal's gap on the k-mesh. They aren't statistical, and leave out the method's own error."}, "search": ["the learned potential PET-MAD, with D3's dispersion, relaxed 32 placings, and has a work of separation of 2.06 J/m² for this one", "ZnSnO₃ ends, before relaxing and in one cell of its face, in O₃, Zn₂Sn₂ at 1.0 Å, O₃ at 1.9 Å, O₃ at 2.8 Å", "TiC ends, before relaxing and in one cell of its face, in TiC, TiC at 2.2 Å"], "other_endings": [], "bonding": "shortest distance across 1.94 Å (Ti–O, the film's atom first); contacts within 1.17 times their covalent radii and 0.7 Å of both atoms' shortest: Ti–O 7.1 per nm² at 1.94–2.05 Å, C–Zn 1.2 per nm² at 2.24 Å, C–Sn 3.5 per nm² at 2.50–2.51 Å, Ti–Zn 2.4 per nm² at 3.12–3.20 Å", "structure": {"cell_A": [[-4.984, 7.642, 0.0], [-6.152, -7.642, 0.0], [0.0, 0.0, 44.8]], "symbols": "O O O Zn Zn Sn Sn O O O O O O Zn Zn Sn Sn O O O O O O Zn Zn Sn Sn O O O O O O Zn Zn Sn Sn O O O O O O Zn Zn Sn Sn O O O O O O Zn Zn Sn Sn O O O O O O Zn Zn Sn Sn O O O O O O Zn Zn Sn Sn O O O O O O Zn Zn Sn Sn O O O O O O Zn Zn Sn Sn O O O O O O Zn Zn Sn Sn O O O O O O Zn Zn Sn Sn O O O O O O Zn Zn Sn Sn O O O O O O Zn Zn Sn Sn O O O Ti C Ti C Ti C Ti C Ti C Ti C Ti C Ti C Ti C Ti C Ti C Ti C Ti C Ti C Ti C Ti C Ti C Ti C Ti C Ti C Ti C Ti C Ti C Ti C Ti C Ti C Ti C Ti C Ti C Ti C Ti C Ti C Ti C Ti C Ti C Ti C Ti C Ti C Ti C Ti C Ti C Ti C Ti C Ti C Ti C Ti C Ti C Ti C Ti C Ti C Ti C Ti C Ti C Ti C", "substrate_atoms": 140, "positions_from_the_learned_potential_A": [[-7.38, -2.75, 7.26], [-4.9, 2.05, 7.56], [-9.09, -0.21, 7.63], [-5.47, 0.1, 8.27], [-6.3, -3.98, 8.13], [-3.16, 1.66, 8.46], [-8.8, -2.08, 8.38], [-2.99, 3.58, 9.08], [-4.6, 5.89, 9.06], [-1.39, 0.98, 9.25], [-4.17, 0.93, 10.07], [-7.96, -1.76, 10.19], [-6.45, -4.09, 10.18], [-8.61, -3.8, 10.98], [-8.31, -0.02, 11.03], [-6.05, -2.17, 10.9], [-6.39, -5.97, 10.97], [-6.19, -0.27, 11.7], [-2.11, 2.05, 11.8], [-3.89, 4.78, 11.99], [-7.26, -2.86, 12.56], [-4.9, 2.05, 12.76], [-8.96, -0.26, 12.85], [-5.57, -0.0, 13.6], [-5.86, -3.82, 13.6], [-3.02, 1.66, 13.6], [-8.88, -2.16, 13.6], [-3.1, 3.56, 14.35], [-4.61, 5.88, 14.44], [-1.4, 0.96, 14.64], [-4.19, 0.96, 15.2], [-7.98, -1.77, 15.39], [-6.47, -4.08, 15.48], [-2.49, 3.82, 16.23], [-8.35, -0.0, 16.23], [-6.09, -2.16, 16.23], [-6.38, -5.98, 16.23], [-6.17, -0.26, 16.99], [-2.12, 2.05, 17.08], [-3.9, 4.78, 17.27], [-7.26, -2.86, 17.83], [-4.9, 2.05, 18.02], [-8.96, -0.26, 18.12], [-5.57, -0.0, 18.87], [-5.86, -3.82, 18.87], [-3.02, 1.66, 18.87], [-8.88, -2.16, 18.87], [-3.1, 3.56, 19.62], [-4.61, 5.88, 19.71], [-1.41, 0.95, 19.86], [-4.16, 0.94, 20.54], [-7.94, -1.81, 20.65], [-6.48, -4.06, 20.72], [-2.52, 3.84, 21.53], [-8.29, -0.02, 21.29], [-6.04, -2.17, 21.53], [-6.46, -5.96, 21.41], [-6.13, -0.24, 22.28], [-2.22, 2.0, 22.33], [-3.9, 4.8, 22.59], [-7.25, -2.91, 23.04], [-4.9, 2.1, 23.57], [-9.1, -0.24, 23.09], [-5.56, 0.01, 24.22], [-6.24, -4.11, 24.4], [-2.94, 1.73, 24.26], [-8.65, -1.94, 24.15], [-2.76, 3.72, 24.75], [-4.4, 6.04, 24.83], [-1.01, 1.38, 24.77], [-6.79, 4.9, 7.26], [-5.48, -5.59, 7.56], [-3.52, -0.21, 7.63], [-11.04, 0.1, 8.27], [-5.72, 3.66, 8.13], [-8.73, 1.66, 8.46], [-3.23, -2.08, 8.38], [-3.58, -4.06, 9.08], [-5.18, -1.75, 9.06], [-6.96, 0.98, 9.25], [-9.74, 0.93, 10.07], [-2.39, -1.76, 10.19], [-5.87, 3.55, 10.18], [-8.02, 3.84, 10.98], [-2.74, -0.02, 11.03], [-5.47, 5.47, 10.9], [-5.81, 1.67, 10.97], [-0.62, -0.27, 11.7], [-7.68, 2.05, 11.8], [-4.48, -2.86, 11.99], [-6.68, 4.78, 12.56], [-5.48, -5.59, 12.76], [-3.39, -0.26, 12.85], [-0.0, -0.0, 13.6], [-5.28, 3.82, 13.6], [-8.58, 1.66, 13.6], [-3.31, -2.16, 13.6], [-3.68, -4.08, 14.35], [-5.19, -1.77, 14.44], [-6.97, 0.96, 14.64], [-9.76, 0.96, 15.2], [-2.41, -1.77, 15.39], [-5.88, 3.56, 15.48], [-3.08, -3.82, 16.23], [-2.78, -0.0, 16.23], [-5.51, 5.48, 16.23], [-5.8, 1.66, 16.23], [-0.61, -0.26, 16.99], [-7.68, 2.05, 17.08], [-4.48, -2.86, 17.27], [-6.68, 4.78, 17.83], [-5.48, -5.59, 18.02], [-3.39, -0.26, 18.12], [-0.0, -0.0, 18.87], [-5.28, 3.82, 18.87], [-8.58, 1.66, 18.87], [-3.31, -2.16, 18.87], [-3.68, -4.08, 19.62], [-5.19, -1.77, 19.71], [-6.96, 0.96, 19.94], [-9.78, 0.97, 20.44], [-2.39, -1.79, 20.69], [-5.82, 3.56, 20.8], [-3.05, -3.74, 21.44], [-2.81, -0.05, 21.62], [-5.48, 5.46, 21.53], [-5.73, 1.67, 21.59], [-0.76, -0.26, 22.17], [-7.6, 2.18, 22.25], [-4.33, -2.71, 22.47], [-6.66, 4.87, 23.42], [-5.49, -5.45, 23.06], [-3.44, -0.26, 23.85], [-0.15, -0.1, 23.98], [-5.08, 4.06, 24.31], [-8.68, 1.63, 23.79], [-3.51, -2.33, 24.31], [-4.03, -4.31, 24.78], [-5.56, -1.95, 24.73], [-7.3, 0.68, 24.81], [-6.44, -4.18, 37.45], [-5.97, -2.06, 37.54], [-5.97, -2.06, 35.36], [-6.44, -4.18, 35.38], [-6.44, -4.18, 33.22], [-5.97, -2.06, 33.23], [-5.97, -2.06, 31.06], [-6.44, -4.18, 31.06], [-6.44, -4.16, 28.86], [-5.97, -2.06, 28.89], [-5.95, -2.03, 26.6], [-6.43, -4.16, 26.68], [-2.89, 1.76, 37.45], [-8.57, -3.75, 37.54], [-8.57, -3.75, 35.36], [-2.89, 1.76, 35.38], [-2.89, 1.77, 33.22], [-8.57, -3.75, 33.23], [-8.56, -3.75, 31.06], [-2.89, 1.77, 31.06], [-2.88, 1.78, 28.92], [-8.57, -3.75, 28.89], [-8.61, -3.78, 26.72], [-2.96, 1.74, 26.68], [-5.5, 0.07, 37.45], [-5.02, 2.19, 37.54], [-5.02, 2.19, 35.36], [-5.5, 0.07, 35.38], [-5.5, 0.07, 33.22], [-5.02, 2.19, 33.23], [-5.02, 2.19, 31.07], [-5.5, 0.06, 31.07], [-5.53, 0.04, 28.92], [-5.02, 2.18, 28.94], [-5.08, 2.19, 26.9], [-5.46, 0.09, 26.79], [-9.76, 0.92, 37.45], [-4.31, -4.6, 37.54], [-4.31, -4.6, 35.36], [-9.76, 0.92, 35.38], [-9.76, 0.92, 33.22], [-4.3, -4.6, 33.23], [-4.32, -4.6, 31.07], [-9.76, 0.92, 31.06], [-9.76, 0.92, 28.91], [-4.31, -4.59, 28.91], [-4.26, -4.61, 26.76], [-9.75, 0.93, 26.7], [-1.23, -0.78, 37.45], [-6.91, -6.3, 37.54], [-6.91, -6.3, 35.36], [-1.23, -0.78, 35.38], [-1.23, -0.78, 33.22], [-6.91, -6.3, 33.23], [-6.91, -6.29, 31.06], [-1.22, -0.78, 31.08], [-1.21, -0.76, 28.95], [-6.91, -6.29, 28.91], [-6.89, -6.32, 26.7], [-1.24, -0.77, 26.83], [-3.83, -2.48, 37.45], [-3.36, -0.36, 37.54], [-3.36, -0.36, 35.36], [-3.83, -2.48, 35.38], [-3.83, -2.48, 33.22], [-3.36, -0.36, 33.23], [-3.37, -0.35, 31.07], [-3.84, -2.48, 31.06], [-3.85, -2.48, 28.93], [-3.36, -0.35, 28.92], [-3.35, -0.34, 26.88], [-3.73, -2.43, 26.69], [-8.1, -1.63, 37.45], [-7.63, 0.49, 37.54], [-7.63, 0.49, 35.36], [-8.1, -1.63, 35.38], [-8.1, -1.63, 33.22], [-7.63, 0.49, 33.23], [-7.63, 0.49, 31.07], [-8.1, -1.64, 31.05], [-8.1, -1.63, 28.9], [-7.64, 0.47, 28.91], [-7.61, 0.52, 26.69], [-8.11, -1.66, 26.49], [-4.55, 4.31, 37.45], [-10.23, -1.21, 37.54], [-10.23, -1.21, 35.36], [-4.55, 4.31, 35.38], [-4.55, 4.31, 33.22], [-10.23, -1.21, 33.23], [-10.23, -1.2, 31.07], [-4.55, 4.31, 31.07], [-4.54, 4.32, 28.94], [-10.22, -1.21, 28.91], [-10.3, -1.21, 26.74], [-4.62, 4.25, 26.8], [-7.16, 2.61, 37.45], [-6.68, 4.74, 37.54], [-6.69, 4.74, 35.36], [-7.16, 2.61, 35.38], [-7.16, 2.62, 33.22], [-6.68, 4.74, 33.23], [-6.68, 4.74, 31.08], [-7.16, 2.61, 31.08], [-7.18, 2.6, 28.96], [-6.69, 4.74, 28.95], [-6.66, 4.73, 26.93], [-7.14, 2.64, 26.85]], "relaxed_positions_A": [[-7.38, -2.75, 7.26], [-4.9, 2.05, 7.56], [-9.09, -0.21, 7.63], [-5.47, 0.1, 8.27], [-6.3, -3.98, 8.13], [-3.16, 1.66, 8.46], [-8.8, -2.08, 8.38], [-2.99, 3.58, 9.08], [-4.6, 5.89, 9.06], [-1.39, 0.98, 9.25], [-4.17, 0.93, 10.07], [-7.96, -1.76, 10.19], [-6.45, -4.09, 10.18], [-8.61, -3.8, 10.98], [-8.31, -0.02, 11.03], [-6.05, -2.17, 10.9], [-6.39, -5.97, 10.97], [-6.19, -0.27, 11.7], [-2.11, 2.05, 11.8], [-3.89, 4.78, 11.99], [-7.26, -2.86, 12.56], [-4.9, 2.05, 12.76], [-8.96, -0.26, 12.85], [-5.57, -0.0, 13.6], [-5.86, -3.82, 13.6], [-3.02, 1.66, 13.6], [-8.88, -2.16, 13.6], [-3.1, 3.56, 14.35], [-4.61, 5.88, 14.44], [-1.4, 0.96, 14.64], [-4.19, 0.96, 15.2], [-7.98, -1.77, 15.39], [-6.47, -4.08, 15.48], [-2.49, 3.82, 16.23], [-8.35, -0.0, 16.23], [-6.09, -2.16, 16.23], [-6.38, -5.98, 16.23], [-6.17, -0.26, 16.99], [-2.12, 2.05, 17.08], [-3.9, 4.78, 17.27], [-7.26, -2.86, 17.83], [-4.9, 2.05, 18.02], [-8.96, -0.26, 18.12], [-5.57, -0.0, 18.87], [-5.86, -3.82, 18.87], [-3.02, 1.66, 18.87], [-8.88, -2.16, 18.87], [-3.1, 3.56, 19.62], [-4.61, 5.88, 19.71], [-1.4, 0.98, 19.84], [-4.16, 0.94, 20.53], [-7.94, -1.8, 20.64], [-6.47, -4.06, 20.72], [-2.53, 3.84, 21.53], [-8.29, -0.02, 21.3], [-6.04, -2.18, 21.53], [-6.46, -5.96, 21.42], [-6.13, -0.25, 22.27], [-2.21, 2.02, 22.31], [-3.89, 4.82, 22.57], [-7.24, -2.91, 23.06], [-4.91, 2.09, 23.56], [-9.1, -0.23, 23.09], [-5.57, 0.02, 24.22], [-6.21, -4.1, 24.45], [-2.94, 1.75, 24.22], [-8.66, -1.94, 24.13], [-2.84, 3.72, 24.76], [-4.38, 6.07, 24.84], [-1.05, 1.34, 24.79], [-6.79, 4.9, 7.26], [-5.48, -5.59, 7.56], [-3.52, -0.21, 7.63], [-11.04, 0.1, 8.27], [-5.72, 3.66, 8.13], [-8.73, 1.66, 8.46], [-3.23, -2.08, 8.38], [-3.58, -4.06, 9.08], [-5.18, -1.75, 9.06], [-6.96, 0.98, 9.25], [-9.74, 0.93, 10.07], [-2.39, -1.76, 10.19], [-5.87, 3.55, 10.18], [-8.02, 3.84, 10.98], [-2.74, -0.02, 11.03], [-5.47, 5.47, 10.9], [-5.81, 1.67, 10.97], [-0.62, -0.27, 11.7], [-7.68, 2.05, 11.8], [-4.48, -2.86, 11.99], [-6.68, 4.78, 12.56], [-5.48, -5.59, 12.76], [-3.39, -0.26, 12.85], [-0.0, -0.0, 13.6], [-5.28, 3.82, 13.6], [-8.58, 1.66, 13.6], [-3.31, -2.16, 13.6], [-3.68, -4.08, 14.35], [-5.19, -1.77, 14.44], [-6.97, 0.96, 14.64], [-9.76, 0.96, 15.2], [-2.41, -1.77, 15.39], [-5.88, 3.56, 15.48], [-3.08, -3.82, 16.23], [-2.78, -0.0, 16.23], [-5.51, 5.48, 16.23], [-5.8, 1.66, 16.23], [-0.61, -0.26, 16.99], [-7.68, 2.05, 17.08], [-4.48, -2.86, 17.27], [-6.68, 4.78, 17.83], [-5.48, -5.59, 18.02], [-3.39, -0.26, 18.12], [-0.0, -0.0, 18.87], [-5.28, 3.82, 18.87], [-8.58, 1.66, 18.87], [-3.31, -2.16, 18.87], [-3.68, -4.08, 19.62], [-5.19, -1.77, 19.71], [-6.96, 0.97, 19.92], [-9.78, 0.97, 20.43], [-2.39, -1.79, 20.68], [-5.83, 3.55, 20.79], [-3.05, -3.75, 21.44], [-2.84, -0.07, 21.65], [-5.49, 5.46, 21.53], [-5.73, 1.67, 21.58], [-0.76, -0.26, 22.15], [-7.6, 2.17, 22.25], [-4.33, -2.71, 22.44], [-6.64, 4.88, 23.4], [-5.5, -5.47, 23.1], [-3.43, -0.25, 23.77], [-0.15, -0.1, 23.96], [-5.07, 4.09, 24.36], [-8.68, 1.64, 23.81], [-3.5, -2.31, 24.27], [-3.99, -4.29, 24.78], [-5.5, -1.93, 24.76], [-7.32, 0.65, 24.82], [-6.44, -4.17, 37.48], [-5.97, -2.05, 37.58], [-5.97, -2.05, 35.4], [-6.44, -4.17, 35.41], [-6.44, -4.17, 33.26], [-5.97, -2.05, 33.26], [-5.98, -2.05, 31.09], [-6.44, -4.17, 31.09], [-6.43, -4.16, 28.89], [-5.97, -2.05, 28.91], [-5.95, -2.03, 26.65], [-6.43, -4.15, 26.68], [-2.89, 1.77, 37.48], [-8.57, -3.75, 37.58], [-8.57, -3.75, 35.4], [-2.89, 1.77, 35.41], [-2.89, 1.77, 33.26], [-8.57, -3.75, 33.26], [-8.56, -3.74, 31.1], [-2.89, 1.78, 31.09], [-2.88, 1.78, 28.96], [-8.57, -3.75, 28.91], [-8.6, -3.77, 26.76], [-2.96, 1.75, 26.73], [-5.5, 0.07, 37.48], [-5.03, 2.2, 37.58], [-5.03, 2.2, 35.4], [-5.5, 0.07, 35.41], [-5.5, 0.08, 33.26], [-5.02, 2.2, 33.26], [-5.02, 2.19, 31.1], [-5.5, 0.07, 31.1], [-5.52, 0.05, 28.95], [-5.02, 2.19, 28.97], [-5.06, 2.19, 26.93], [-5.46, 0.1, 26.81], [-9.76, 0.92, 37.48], [-4.31, -4.6, 37.58], [-4.31, -4.59, 35.4], [-9.76, 0.92, 35.41], [-9.76, 0.93, 33.26], [-4.31, -4.6, 33.26], [-4.32, -4.6, 31.11], [-9.76, 0.93, 31.09], [-9.76, 0.92, 28.94], [-4.31, -4.58, 28.93], [-4.26, -4.6, 26.8], [-9.76, 0.94, 26.71], [-1.23, -0.78, 37.48], [-6.91, -6.29, 37.58], [-6.91, -6.29, 35.4], [-1.23, -0.78, 35.41], [-1.23, -0.77, 33.26], [-6.91, -6.29, 33.26], [-6.9, -6.28, 31.1], [-1.22, -0.77, 31.11], [-1.22, -0.75, 28.98], [-6.91, -6.28, 28.93], [-6.9, -6.31, 26.74], [-1.24, -0.78, 26.85], [-3.84, -2.47, 37.48], [-3.36, -0.35, 37.58], [-3.36, -0.35, 35.4], [-3.84, -2.47, 35.41], [-3.84, -2.47, 33.26], [-3.36, -0.35, 33.26], [-3.37, -0.35, 31.11], [-3.84, -2.47, 31.09], [-3.85, -2.47, 28.97], [-3.36, -0.35, 28.95], [-3.35, -0.34, 26.91], [-3.74, -2.43, 26.76], [-8.1, -1.62, 37.48], [-7.63, 0.5, 37.58], [-7.63, 0.5, 35.4], [-8.1, -1.62, 35.41], [-8.1, -1.62, 33.26], [-7.63, 0.5, 33.26], [-7.63, 0.49, 31.1], [-8.1, -1.63, 31.08], [-8.1, -1.62, 28.92], [-7.64, 0.48, 28.94], [-7.61, 0.53, 26.74], [-8.12, -1.65, 26.55], [-4.55, 4.32, 37.48], [-10.23, -1.2, 37.58], [-10.23, -1.2, 35.4], [-4.55, 4.32, 35.41], [-4.55, 4.32, 33.26], [-10.23, -1.2, 33.26], [-10.23, -1.2, 31.11], [-4.55, 4.32, 31.1], [-4.54, 4.32, 28.97], [-10.22, -1.2, 28.94], [-10.3, -1.2, 26.78], [-4.64, 4.26, 26.82], [-7.16, 2.62, 37.48], [-6.69, 4.74, 37.58], [-6.69, 4.75, 35.4], [-7.16, 2.62, 35.41], [-7.16, 2.62, 33.26], [-6.68, 4.74, 33.26], [-6.68, 4.75, 31.11], [-7.16, 2.62, 31.11], [-7.18, 2.61, 28.99], [-6.69, 4.75, 28.98], [-6.67, 4.74, 26.95], [-7.13, 2.64, 26.88]], "largest_force_eV_per_A": 0.064}, "notes_on_the_results": {"known_limit": "Against measurements of liquid metals on crystals with a gap, this method's works of separation did worse than predicting no change. They are those of ideal, clean faces, and can be many times the measured ones, above all on diamond, SiC and nitrides. Our DFT code often warns that a k-mesh, which is shifted off Γ, lacks the crystal's symmetry. For 107 bulk crystals with that warning, the HSE06 gaps were within 0.1 eV of VASP's. Its effect on the slabs is untested. ", "warnings": ["The Fermi level has reached r²SCAN's own conduction band, whose carriers hold it back, so the barriers are less sure. The edges are read just behind the relaxed atoms."]}, "run_times": ["structure search with the learned potential PET-MAD and D3 (248 atoms): 383 s on 16 vCPUs (Intel Xeon).", "r²SCAN+rVV10 potentials and edges of a bulk crystal in our DFT code (10 atoms): 10 s on 16 vCPUs (AMD EPYC).", "HSE06 band edges of a bulk crystal in our DFT code (10 atoms): 19 s on 16 vCPUs (AMD EPYC).", "r²SCAN+rVV10 relaxation of a slab in our DFT code, 3 runs (108 to 248 atoms): 45 to 999 s each on 16 vCPUs (AMD EPYC).", "r²SCAN+rVV10 single point of a slab in our DFT code (248 atoms): 390 s on 60 vCPUs (Intel Xeon).", "r²SCAN+rVV10 single point of a slab in our DFT code, 2 runs (108 to 140 atoms): 50 to 171 s each on 16 vCPUs (AMD EPYC)."]}